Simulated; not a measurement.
{"formula": "K3GdSb2O6", "space_group": "P-3m1", "property": "effective masses", "method": {"name": "r²SCAN without spin–orbit coupling or phonons, as the bare bands' conductivity masses, averaged over each edge's carriers at 300 K", "program": "The DFT code and BoltzTraP2 26.3.1", "known_error": "We have no test on magnets, whose masses depend strongly on the functional."}, "notes": ["A carrier's mass is the harmonic mean over directions.", "The distance to the next band is the least at one k-point, among the states within 0.1 eV of the edge.", "A density-of-states mass is that of one band with both spins which would hold as many carriers.", "The moments are held in their order, which a real crystal may have lost at 300 K. Another order, even of nearly the same energy, can halve or double a heavy mass.", "The remaining notes are on the crystal's structure and ground state.", "The gap in r²SCAN is typically 20 to 30% too narrow, by our tests.", "r²SCAN can choose the wrong magnetic order, or give one to a crystal that really has none."], "caution": "The crystal's structure or ground state is in some doubt; see the notes after the results.", "structure": {"cell": {"a": 6.089, "c": 7.113}, "sites": [["K", "1a", 0, 0, 0], ["K", "2d", "1/3", "2/3", 0.3563], ["Gd", "1b", 0, 0, 0.5], ["Sb", "2d", "1/3", "2/3", 0.8266], ["O", "6i", 0.1738, 0.8262, 0.6929]], "relaxed_in": "r²SCAN", "starting_structure": "a guess, made by putting other elements into another crystal's structure, and relaxing or resizing it with learned potentials"}, "values": {"electron_mass_mₑ": 0.82, "electron_masses_by_direction_mₑ": {"in the ab plane": 0.72, "along c": 1.1}, "electron_density_of_states_mass_mₑ": 0.93, "effective_density_of_conduction_states_at_300_K_per_cm3": 2.2e+19, "conduction_bottom_at": "K", "distance_to_the_next_conduction_band_of_its_spin_eV": 1.04, "distance_to_the_conduction_bottom_of_the_other_spin_eV": 0.03, "hole_mass_mₑ": 1.2, "hole_masses_by_direction_mₑ": {"in the ab plane": 1.0, "along c": 1.8}, "hole_density_of_states_mass_mₑ": 0.74, "effective_density_of_valence_states_at_300_K_per_cm3": 1.6e+19, "valence_top_at": "Γ", "distance_to_the_next_valence_band_of_its_spin_eV": 0.7, "distance_to_the_valence_top_of_the_other_spin_eV": 0.19}, "ground_state": {"method": "r²SCAN", "program": "dft", "energy_above_hull_meV_per_atom": 0, "magnetic_order": "ferromagnetic", "kind_of_order_is_decided_in_this_method": false}, "notes_on_the_results": {"notes": ["The remaining notes are on the crystal's structure and ground state.", "The magnetic order is undecided, since the lowest states are too close to rank with confidence.", "The gap depends on the order: in r²SCAN and on the same k-points, another state, with opposed spins and no net moment, has a gap that is 0.10 eV wider."]}, "run_times": {"this_property": ["r²SCAN single point with band energies, 5 runs (12 atoms, 180 k-points, spin-polarised): from 16 s (bands at 320 k-points) to 52 s (bands at 222 k-points) on 16 vCPUs, summing to 2.8 min.", "BoltzTraP2, band interpolation and Boltzmann transport (12 atoms, 6 bands, 472 irreducible k-points): 4 s on 4 vCPUs (Intel Xeon).", "Together these used 45 vCPU-minutes."]}}